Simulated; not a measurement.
{"formula": "Zr2RhIrGe2", "space_group": "Pmc2_1", "property": "orbital make-up of the electronic states", "method": {"name": "r²SCAN, with Löwdin's projections of the states", "program": "our DFT code", "known_error": "In our tests on 61 crystals, our DFT code and VASP agreed within 0.05 eV on a centre and 1 point on a share nine times in ten, but another choice of orbitals often changes a share by 10 to 60% of itself, and typically moves a centre by 0.1 eV, or by 0.3 for an early metal's d and 0.7 for a metal's p."}, "notes": ["Our DFT code projects the states on free atoms' orbitals, made orthogonal by Löwdin's method, and our own script averages over energy, so counts and shares are approximate.", "A shell's centre is the mean energy of the middle 80% of its filled states, over all its element's atoms, and its marks are the means around their 10% and 90% points. Its count includes its share of the bonds, so a formally empty shell has one too.", "Energies are from the Fermi level, and states are counted down to −12 eV, or −17 for Zr 4d, Ge 4s and Ge 4p. A shell may have gaps between its marks, so its centre is a mean and needn't be a level. Weight in a distant band can pull a mark far out, and the centre too.", "Densities of states are of both spins, and are converged to about 5%, except beside narrow peaks and in dips. Those at the Fermi level are averaged over about 0.1 eV, so beside a steep edge they take in its tail.", "The rest of the states lies in shells that aren't named, such as most elements' outer s, or in no orbital, as between the atoms. Most metals' empty p shells aren't projected on, so their neighbours' counts and shares take in part of that weight.", "These states are calculated without spin–orbit coupling, which would split Ir 5d."], "values": {"filled_shells": {"Zr 4d": {"electrons_per_atom": 3.0, "centre_eV": -2.5, "lower_mark_eV": -6.6, "upper_mark_eV": -0.4}, "Rh 4d": {"electrons_per_atom": 8.3, "centre_eV": -3.01, "lower_mark_eV": -5.0, "upper_mark_eV": -1.3}, "Ir 5d": {"electrons_per_atom": 8.0, "centre_eV": -3.26, "lower_mark_eV": -5.3, "upper_mark_eV": -1.3}, "Ge 4s": {"electrons_per_atom": 1.3, "centre_eV": -9.72, "lower_mark_eV": -10.6, "upper_mark_eV": -5.3}, "Ge 4p": {"electrons_per_atom": 3.0, "centre_eV": -3.8, "lower_mark_eV": -5.9, "upper_mark_eV": -1.0}}, "states_at_the_fermi_level_per_eV_per_atom": 0.6, "mean_states_per_eV_per_atom_in_ranges_from_the_fermi_level": {"−1.5 to 0 eV": 0.58, "−0.3 to 0 eV": 0.58, "0 to 0.3 eV": 0.59, "0 to 1.5 eV": 0.46}, "shares_at_the_fermi_level_percent": {"Zr 4d": 48, "Rh 4d": 17, "Ir 5d": 16, "Ge 4p": 13, "Ge 4s": 1, "the rest": 5}, "states_at_the_fermi_level_per_eV_per_atom_of_its_element": {"Zr 4d": 0.87, "Rh 4d": 0.61, "Ir 5d": 0.59, "Ge 4s": 0.013, "Ge 4p": 0.23}}, "structure": {"cell": {"a": 4.022, "b": 7.549, "c": 6.617}, "sites": [["Zr", "2a", 0, 0.0594, 0], ["Zr", "2b", 0.5, 0.4396, 0.0406], ["Rh", "2a", 0, 0.3159, 0.373], ["Ir", "2b", 0.5, 0.1841, 0.6676], ["Ge", "2a", 0, 0.3663, 0.7526], ["Ge", "2b", 0.5, 0.1351, 0.2891]], "relaxed_in": "r²SCAN", "starting_structure": "a guess, made by putting other elements into another crystal's structure, and relaxing or resizing it with learned potentials"}, "ground_state": {"method": "r²SCAN", "program": "our DFT code", "energy_above_hull_meV_per_atom": 0, "magnetic_order": "none"}, "notes_on_the_results": {"notes": ["Within 1.5 eV of the Fermi level the density of states, per eV and atom and averaged over about 0.1 eV, is highest (0.91) at the lower end of that range. Within 1.5 eV of the Fermi level it is lowest (0.087) at +0.70 eV."]}, "run_times": {"this_property": ["Our DFT code, r²SCAN single point with density of states (12 atoms, 270 k-points, 1,440-point k-mesh for the density of states): 84 s on 16 vCPUs (AMD EPYC)."]}}